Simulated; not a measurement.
{"title": "The binding of Cl–O pairs in NiAl", "host": {"structure": "CsCl type", "space_group": "Pm-3m (221)", "sites_in_the_supercell": 108, "its_shortest_side_Å": 12.1}, "method": "Plane-wave PAW DFT in VASP 6.6.1, at 0 K and with no zero-point energy, in one periodic supercell of the ideal crystal. The learned potential PET-MAD proposed starts, and r²SCAN relaxed them. PBEsol and RPBE are single points on those structures, scaled to each one's own volume, and might themselves prefer others. All three share r²SCAN's corrections for a denser k-mesh and for elastic images. Relaxations were at a fixed lattice, at 420 eV on a 2×2×2 Γ-centred mesh. The pairs' began shaken, and any symmetry that they nearly ended with was then made exact. The guests' values are from final single points at 500 eV, on a 4×4×4 Γ-centred mesh, with Gaussian smearing of 0.2 eV extrapolated to none. The denser mesh is 6×6×6 Γ-centred, with r²SCAN's density held, so VASP warns of its stress and forces, which aren't used. The potential relaxed 20 placings of the pair, and r²SCAN 5 of those: the nearest few, and the potential's lowest. So a lower form, or a bound one further apart, can have been missed. Sites are compared without the correction for images, with each of the host's elements equally far under its pure form, and another composition can favour another site. No run with a guest had spin.", "definitions": "A binding energy is the total energy of the two lone guests' cells, less that of the pair's cell and the perfect one, so it's positive where they attract. It's corrected for each cell's elastic energy with its periodic images, by point dipoles in an anisotropic continuum, from r²SCAN's stresses and stiffness in all three methods. Each guest is on the site that r²SCAN found lowest for it alone, of those listed as tried, and may shift in a pair. Only the lowest place of each sort is given, and another, such as a second kind of void, can lie within 0.03 eV. The host lacks only the atoms that the guests replace. No further vacancy, antisite or third guest takes part, and nothing precipitates, though any of those may lie far lower. Spins are collinear, with no spin–orbit coupling. A relaxation volume is that by which the free crystal would swell, and a moment is that in the atom's own sphere. A guest's neighbours are the host's atoms up to 0.35 Å beyond its nearest. A lone guest's offset of under 0.1 Å from its site may only be left from a shaken start.", "lab_check": "Pairs in compounds haven't been checked against measurements.", "known_errors": "The cell's size is probably the largest error. Going from 108 to 256 atoms moved r²SCAN's binding energy of the closest pair by 0.004 eV (2%) for Al–Al in Cu and 0.005 (10%) for Cu–Cu in Al, but by 0.08 (48%) for Ti–O in Al, whose greatest fell by 0.06 (60%). So one of under about 0.1 eV may be the cell's, even where the methods agree. Relaxing at the coarser settings can leave 0.02 eV, which is 20% of a weak binding of 0.1 eV. In five cases, denser meshes moved r²SCAN's by up to 0.024 eV (at most 14% of a case's largest), and the other two methods', with the shared correction, by up to 0.04 (at most 42%). In two, a higher cutoff with harder datasets moved them by up to 0.008 eV (5%). Those tests moved a lone guest's relaxation volume by up to 1.3 Å³ (20%). A harder search with the same potential, from another seed, found no lower pair in 6 of 6 cases. All these tests were in Al or Cu, but for one of the self-consistent mesh in Mo. Halving the smearing moves a binding energy by 0.005 eV on average (5% of a weak one), and by up to 0.025. No second code has repeated these values.", "host's_volume_per_atom_Å³": {"r²SCAN": 11.72, "PBEsol": 11.73, "RPBE": 12.4}, "lone_guests_in_r²SCAN": {"Cl": {"site": "in place of Ni", "other_sites_tried_eV_above_it": {"in place of Al": 0.33, "between the sites": 2.69}, "neighbours_Å": "8 Al at 2.59", "off_its_site_Å": 0.0, "Bader_charge": -1.18, "relaxation_volume_Å³": 10.5, "principal_elastic_dipoles_eV": [11.6, 11.6, 11.6]}, "O": {"site": "off-centre in a vacancy of Ni", "other_sites_tried_eV_above_it": {"off-centre in a vacancy of Al": 2.43, "between the sites": 1.11}, "neighbours_Å": "4 Al at 1.98, 1 Ni at 1.98", "off_its_site_Å": 1.17, "Bader_charge": -1.71, "relaxation_volume_Å³": 0.8, "principal_elastic_dipoles_eV": [0.3, 0.3, 2.2]}}, "pairs": [{"distance_Å": 2.65, "binding_energy_eV": {"r²SCAN": 0.635, "PBEsol": 0.482, "RPBE": 0.523}, "of_which_the_corrections_eV": {"for_images": 0.019, "to_the_densest_mesh": -0.005}, "r²SCAN": {"their_sites'_distance_Å": 2.86, "shared_neighbours": 2, "change_in_relaxation_volume_Å³": 0.7, "host's_largest_move_Å": 0.32, "Cl": {"neighbours_Å": "2 Al at 2.34, 2 Al at 2.45", "off_its_site_Å": 0.54, "Bader_charge": -1.2}, "O": {"neighbours_Å": "2 Al at 1.97, 1 Ni at 1.97, 2 Al at 2.02", "off_its_site_Å": 1.22, "Bader_charge": -1.69}}}, {"distance_Å": 3.03, "binding_energy_eV": {"r²SCAN": 0.684, "PBEsol": 0.457, "RPBE": 0.571}, "of_which_the_corrections_eV": {"for_images": 0.028, "to_the_densest_mesh": -0.008}, "r²SCAN": {"their_sites'_distance_Å": 2.86, "shared_neighbours": 0, "change_in_relaxation_volume_Å³": 1.7, "host's_largest_move_Å": 0.24, "Cl": {"neighbours_Å": "4 Al at 2.31", "off_its_site_Å": 0.94, "Bader_charge": -1.21}, "O": {"neighbours_Å": "4 Al at 1.98, 1 Ni at 2.00", "off_its_site_Å": 1.11, "Bader_charge": -1.7}}}, {"distance_Å": 5.19, "binding_energy_eV": {"r²SCAN": 0.036, "PBEsol": 0.034, "RPBE": 0.041}, "of_which_the_corrections_eV": {"for_images": 0.006, "to_the_densest_mesh": 0.001}, "r²SCAN": {"their_sites'_distance_Å": 4.05, "shared_neighbours": 0, "change_in_relaxation_volume_Å³": 0.0, "host's_largest_move_Å": 0.29, "Cl": {"neighbours_Å": "1 Al at 2.41, 1 Al at 2.46, 1 Al at 2.54, 1 Al at 2.59, 1 Al at 2.60, 1 Al at 2.66, 1 Al at 2.74", "off_its_site_Å": 0.26, "Bader_charge": -1.19}, "O": {"neighbours_Å": "1 Al at 1.96, 1 Al at 1.97, 2 Al at 1.98, 1 Ni at 1.99", "off_its_site_Å": 1.16, "Bader_charge": -1.71}}}, {"distance_Å": 5.27, "binding_energy_eV": {"r²SCAN": 0.125, "PBEsol": 0.11, "RPBE": 0.124}, "of_which_the_corrections_eV": {"for_images": 0.004, "to_the_densest_mesh": 0.0}, "r²SCAN": {"their_sites'_distance_Å": 4.96, "shared_neighbours": 0, "change_in_relaxation_volume_Å³": 0.0, "host's_largest_move_Å": 0.32, "Cl": {"neighbours_Å": "1 Al at 2.40, 2 Al at 2.48, 1 Al at 2.52, 1 Al at 2.72, 2 Al at 2.73, 1 Ni at 2.75", "off_its_site_Å": 0.4, "Bader_charge": -1.19}, "O": {"neighbours_Å": "1 Al at 1.97, 1 Al at 1.98, 2 Al at 1.99, 1 Ni at 1.99", "off_its_site_Å": 1.14, "Bader_charge": -1.71}}}], "greatest_binding_energy_of_these_eV": {"r²SCAN": 0.684, "PBEsol": 0.482, "RPBE": 0.571}, "the_methods'_agreement": {"the_closest_form": "attracts in r²SCAN, PBEsol and RPBE", "each_method's_lowest_form": "attracts in r²SCAN, PBEsol and RPBE", "methods_that_prefer_another_form_than_r²SCAN's_by_over_0.02_eV": ["PBEsol"]}, "pairing_constant": {"about": "The number of pairs over the product of the lone guests' numbers, all three counted per host atom, in a dilute solution at equilibrium. It's summed over the listed forms that bind, each by its number of orientations, and has no vibrational or magnetic entropy, so it's good only to an order of magnitude at best. It's less sure where a lone guest rattles on its site, as F does in Cu, whose 24 orientations could as well count as one. The guests may not move fast enough to reach it.", "log10_at_100_°C": {"r²SCAN": 9.8, "PBEsol": 7.5, "RPBE": 8.3}, "log10_at_400_°C": {"r²SCAN": 5.9, "PBEsol": 4.6, "RPBE": 5.0}}, "atoms_near_r²SCAN's_lowest_pair_Å": "Cl 0.00 0.00 0.00; O 0.00 0.00 -3.03; Al -1.39 1.39 -3.29; Al -1.39 -1.39 -3.29; Al 1.39 1.39 -3.29; Al 1.39 -1.39 -3.29; Ni 0.00 0.00 -5.03; Al 1.59 -1.59 -0.53; Al -1.59 1.59 -0.53; Al -1.59 -1.59 -0.53; Al 1.59 1.59 -0.53; Al 1.43 1.43 2.36; Al 1.43 -1.43 2.36; Al -1.43 1.43 2.36; Al -1.43 -1.43 2.36; Ni 0.00 -2.97 0.94; Ni 2.97 0.00 0.94; Ni -2.97 0.00 0.94; Ni 0.00 2.97 0.94; Ni 0.00 -2.97 -1.90; Ni 2.97 0.00 -1.90; Ni -2.97 0.00 -1.90; Ni 0.00 2.97 -1.90; Ni -2.84 0.00 -4.74; Ni 0.00 2.84 -4.74; Ni 0.00 -2.84 -4.74; Ni 2.84 0.00 -4.74", "doubts": ["Each guest replaces an atom of its own. The two weren't tried in place of a single atom, which may be lower.", "Some of these results are doubtful; see the notes after them."], "notes_on_the_results": {"doubts": ["Alone, O is in effect an interstitial bound to a vacancy, so part of a binding may be to the vacancy.", "r²SCAN's binding energy is still +0.12 eV in the farthest form, so further shells, and the guests' periodic images, may matter too."]}, "run_times": ["a reference's energy against its size, by r²SCAN in VASP, 3 runs (2 to 4 atoms): 86 to 297 s each on 32 vCPUs (AMD EPYC).", "a reference's energy against its size, by PBEsol in VASP (2 atoms): 44 s on 32 vCPUs (AMD EPYC).", "a reference's energy against its size, by RPBE in VASP (2 atoms): 51 s on 32 vCPUs (AMD EPYC).", "a relaxation by r²SCAN at the quick settings, in VASP, 21 runs (108 to 109 atoms): 941 to 9,486 s each on 32 vCPUs (AMD EPYC, Intel Xeon).", "the strained host, for its stiffness, by r²SCAN in VASP, 6 runs (2 atoms): 2,172 to 2,793 s each on 32 vCPUs (AMD EPYC, Intel Xeon).", "tests of the perfect cell for a distortion and a moment, by r²SCAN in VASP (108 atoms): 7,415 s on 32 vCPUs (AMD EPYC).", "a single point by r²SCAN at the final settings, and on a denser mesh with its density held, in VASP, 13 runs (108 to 109 atoms): 1,847 to 17,654 s each on 32 vCPUs (AMD EPYC, Intel Xeon).", "a search with the learned potential PET-MAD, 12 runs: 42 to 177 s each on 8 vCPUs (AMD EPYC, Intel Xeon).", "a single point by PBEsol at the final settings, in VASP, 7 runs (108 atoms): 435 to 3,483 s each on 32 vCPUs (AMD EPYC, Intel Xeon).", "a single point by RPBE at the final settings, in VASP, 7 runs (108 atoms): 656 to 4,005 s each on 32 vCPUs (AMD EPYC, Intel Xeon)."]}